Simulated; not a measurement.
{"reaction": "HfCl4 + HOSiH2OSiH2OH → Hf(OSiH2OSiH2OH)Cl3 + HCl", "site": "HOSiH2OSiH2OH stands for a pair of neighbouring silanols. The surface is silica.", "what": "Exchange. It was sought as a relay, in which the first OH binds to the molecule's centre and gives its H to the second OH, which gives its own to the ligand.", "about": "In area-selective deposition, unwanted growth often starts at a few sites or flaws of the surface that should stay bare. This is one first reaction at such a site, of a precursor, a fragment of one, an inhibitor, a co-reactant or a by-product. The second reactant is a small molecule that stands for one site of a surface, and its other groups only cap the bonds that would go on into the solid. It's free in the gas, so it lacks the solid's stiffness, crowding and neighbouring sites, and a cap that bends round and binds can set a value or a trend. Each molecule is taken as a monomer, though some dimerise, as many of Al's do. The entropies and rates are those of two free molecules, so they don't give a chance of sticking to a surface. The reaction was listed by rule, so the same pair may react faster in another way, and its molecules may never have been made. A complex may be held by a cap, and needn't be the lowest. Formulas show which atoms were joined at the start, and no multiple bonds.", "method": {"program": "PySCF 2.15.1, in Gaussian basis sets with density fitting. Elements beyond Kr have scalar-relativistic core potentials, and lighter ones no relativity.", "search": "The learned potential OrbMol-v2 searched each molecule's shapes, conformers and spins. It sought the path from random guesses with the bonds half made, and by drawing the free molecules together, and followed each saddle down on both sides. Isomers of one complex are taken to interconvert freely.", "structures": "The lowest few forms of each molecule and the lowest path's saddles were relaxed in ωB97X-D3(BJ), in def2-TZVP with def2-SVP on C and H. So were that path's intermediates, and the reactants' complex and the deepest one where the potential binds them by over 34 kJ/mol, in one whole spin. That functional also gave the harmonic vibrations (by finite differences), the dipoles, the Mayer bond orders and the Hirshfeld charges, whose free atoms are spherical, spin-restricted Hartree–Fock ones.", "energies": "Single points on those structures in def2-TZVPD, with no counterpoise correction. ωB97M-V is the main method, and each molecule has the spin that is lowest in it. Open shells are unrestricted, and so is a singlet saddle, pair's complex or molecule with a partly filled d shell, where ωB97X-D3(BJ) finds that lower. Those states were tested for stability only in that functional, from which the others start. The d⁰ molecules of Cr, Ru and Os were tested too, unless a doubt says otherwise, but are taken as open shells only where all four functionals prefer that by 8 kJ/mol or more, since exact exchange favours it. Other singlet molecules are restricted and untested. r²SCAN has no exact exchange, and usually puts barriers too low. Spin–orbit coupling is left out, but for the levels of free O, OH and halogen atoms, which are from separate first-order PBE0 runs in our DFT code.", "CCSD(T)": "On restricted Hartree–Fock orbitals with a frozen core, in def2-TZVPP, plus MP2's change on going to def2-QZVPP. It isn't extrapolated to a complete basis. Transition metals' outer s and p shells, and the d shells of Ga to Br and In to I, are correlated in these valence bases with no counterpoise correction, which overbinds their saddles and complexes (by up to 26 kJ/mol, or 39%, in a few tests in MP2).", "thermal_terms": "Ideal gases at 1 bar, of rigid rotors with unscaled harmonic vibrations, each in one conformer. The entropy of modes under about 100 cm⁻¹ is damped by Grimme's formula. All the methods share these terms."}, "known_errors": ["Against measurements on small molecules, ωB97M-V missed three of our five marks. Its reaction enthalpies are off by 7 kJ/mol on average (8%) in 27 cases with no transition metal, which passed, and by 20 (24%) in 14 with one, which missed. Its 16 rates of abstraction are off threefold on average, which passed. Its 12 other rates are off twentyfold, and their changes between like cases by 106%, which missed. The worst are its only two of transition metals: Ti(NMe2)4 with NH3 is ten million times too slow, for no known reason, and Fe(CO)4 with H2, which changes spin, 20,000 times too fast. Its 20 activation energies are off by 7 kJ/mol (42%), which missed. In that order CCSD(T), which lacks that Ti case, is off by 6%, 16%, elevenfold, eightfold and 21%. Four more cases have no calculated rate. Nearly all the rates are of silanes and germanes, and none is of Mo, W, Ru, Rh or Ir, nor of an exchange between centres, a silylation, an addition to an oxo or a transfer of O.", "In 47 random cases with a rate, most of them small, a separate search from other random starts gave one over ten times higher in 1 (2%), by 300,000 times, and over ten times lower in 2.", "DFT refines only the potential's lowest saddle for a stage, unless that fails. ", "No site's model was checked against a measurement on a surface. So a small difference between two sites may be chance."], "molecules": {"HfCl4": {"spin": "singlet", "reacting_bonds": ["Hf–Cl 2.31 Å, order 1.17"], "charges_e": ["Hf +0.66"], "dipole_D": 0.0, "symmetry_number": 12}, "HOSiH2OSiH2OH": {"spin": "singlet", "reacting_bonds": ["H–O 0.97 Å, order 0.93", "H–O 0.96 Å, order 0.94"], "dipole_D": 2.44, "symmetry_number": 1}, "Hf(OSiH2OSiH2OH)Cl3": {"spin": "singlet", "reacting_bonds": ["Hf–O 1.93 Å, order 1.04", "H–O 0.97 Å, order 0.90"], "charges_e": ["Hf +0.69"], "dipole_D": 5.18, "symmetry_number": 1}, "HCl": {"spin": "singlet", "reacting_bonds": ["H–Cl 1.28 Å, order 0.99"], "dipole_D": 1.26, "symmetry_number": 1}}, "doubts": ["Some of these results are doubtful; see the notes after them."], "notes_on_the_results": {"doubts": ["In the product the new group has bent back and binds the metal again (Hf–O 2.34 Å, order 0.30), which lowers its enthalpy and entropy. A surface may not allow that, unless it's by a neighbouring group of the site itself.", "Its highest saddle lies below the free reactants in electronic energy, where transition-state theory overstates the rate. No barrier was sought on the way into the complex before it."]}, "run_times": ["search over shapes, conformers and spins, with the learned potential OrbMol-v2, 4 runs (2 to 14 atoms): 10 to 59 s each on 4 vCPUs (AMD EPYC, Intel Xeon).", "ωB97X-D3(BJ) relaxations and vibrations, and single points in four functionals, in PySCF, 2 runs (5 to 11 atoms): 181 to 267 s each on 8 vCPUs (AMD EPYC).", "ωB97X-D3(BJ) relaxations and vibrations, and single points in four functionals, in PySCF (14 atoms): 1,111 s on 16 vCPUs (AMD EPYC).", "ωB97X-D3(BJ) relaxations and vibrations, and single points in four functionals, in PySCF (2 atoms): 8 s on 4 vCPUs (AMD EPYC).", "search for a reaction's path, with the learned potential OrbMol-v2, 2 runs (16 atoms): 322 to 578 s each on 16 vCPUs (AMD EPYC, Intel Xeon).", "ωB97X-D3(BJ) saddle search and vibrations, and single points in four functionals, in PySCF, 2 runs (16 atoms): 1,466 to 7,035 s each on 16 vCPUs (AMD EPYC).", "ωB97X-D3(BJ) relaxation of a complex, its vibrations, and single points in four functionals, in PySCF, 2 runs (16 atoms): 1,805 to 2,988 s each on 16 vCPUs (AMD EPYC).", "CCSD(T) in a triple-zeta basis, and MP2 in that and a quadruple-zeta one, in PySCF, 3 runs (14 to 16 atoms): 4,090 to 13,078 s each on 32 vCPUs (AMD EPYC).", "CCSD(T) in a triple-zeta basis, and MP2 in that and a quadruple-zeta one, in PySCF, 2 runs (5 to 11 atoms): 256 to 599 s each on 8 vCPUs (AMD EPYC).", "CCSD(T) in a triple-zeta basis, and MP2 in that and a quadruple-zeta one, in PySCF (2 atoms): 4 s on 4 vCPUs (AMD EPYC)."]}